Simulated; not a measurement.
{"material": "I4/mcm Ir₃Si(001) on Ibam Ba₂ZnBi₂(010)", "family": "metals on semiconductors and insulators", "design": {"substrate": "Ba2ZnBi2", "film": "Ir3Si", "fit": 1}, "method": "One abrupt interface between two stoichiometric slabs in vacuum, at 0 K, with the film strained to the substrate. Indices are on the axes of each space group's standard setting. Each crystal was relaxed beforehand in r²SCAN+rVV10 in VASP. The learned potential PET-MAD ranked its faces and endings, and with D3 chose the arrangement, and but for magnetic metals and some other magnets set the film's thinning and inner displacements and each slab's far face, which DFT holds as they are. r²SCAN+rVV10 in our DFT code (PAW, 480 eV, dipole correction) relaxed up to 6 Å on each side of the interface, and the same atoms of each slab alone, for up to three pairs of endings. The values are those of the pair with the highest work of separation less the cost of its two cuts, which is the potential's less what the bare slabs gain in DFT. Band edges are those of the unstrained bulk crystals in HSE06, plus any spin–orbit shift from r²SCAN in VASP, lined up by the atoms' potentials in each slab's middle, and followed to the interface along any field there.", "check_against_measurements": {"summary": "The barriers were compared with published measurements on 249 pairs, whatever face was measured and with a pair's two barriers related by its measured gap, and were 0.45 eV off for electrons and 0.53 for holes (root mean square), with the largest misses on wide gaps. Their differences between two substrates under one metal beat predicting none, though for electrons only narrowly without the gaps of over 5 eV, but those between two metals on one substrate didn't: they were 0.44 eV off against 0.38, though 70% of those measured at 0.2 eV or more had the right sign. The works were compared with those of 62 pairs, mostly from liquid drops on ceramics or glass and then raised by 28% (the median by which the solid metals' calculated surface energies exceed their liquids' measured surface tensions), and were 0.76 J/m² too high on average, most of all on nitrides, SiC and diamond, and their differences were worse than predicting none (1.04 against 0.54 J/m²). The dipole is unchecked. Where two metals' barriers were calculated to differ by 0.65 eV or more, the measured difference was typically a third of that, so a ranking of metals is the calculation's, and may not hold in real contacts. The 25 electron barriers that were calculated at 0.6 eV or less, with 1.5 eV or more for holes, were 0.5 eV too low on average. About a fifth of the library was added after this comparison: most of its magnets, ordered alloys and semimetals, every crystal of over 24 atoms, and those with Pr, Nd or a noble gas. Eleven electron barriers with those metals, seven of them Cr's, were then 0.77 eV off, or 0.43 without Cr on BN, which was 2.2 eV too low. Three more were stopped unfinished.", "properties": {"electron barrier": {"bar": "missed, with an error in a change of substrate of 0.63 eV, against a bar of 0.40 and 1.31 for predicting no change", "least_change_taken_as_resolved": "0.65 eV"}, "hole barrier": {"bar": "missed, with an error in a change of substrate of 0.80 eV, against a bar of 0.40 and 1.71 for predicting no change", "least_change_taken_as_resolved": "0.8 eV"}}, "failed": {"a barrier's change between two metals on one substrate": "an error of 0.44 eV, against a bar of 0.40 and 0.38 for predicting no change", "work of separation": "an error in a change of 1.04 J/m², against a bar of 0.45 and 0.54 for predicting no change"}}, "known_limit": "Against measurements of liquid metals on crystals with a gap, this method's works of separation did worse than predicting no change. They are those of ideal, clean faces, and can be many times the measured ones, above all on diamond, SiC and nitrides. Our DFT code often warns that a k-mesh, which is shifted off Γ, lacks the crystal's symmetry. For 107 bulk crystals with that warning, the HSE06 gaps were within 0.1 eV of VASP's. Its effect on the slabs is untested.", "warnings": ["Spin–orbit coupling may close or invert Ba₂ZnBi₂'s gap, which these edges don't allow for, so they may be out by a few tenths of an eV.", "Nothing tests how far the two crystals would react in time, or whether this interface could be grown. Other faces, endings or oxygen contents can give very different values."], "caution": "Some of these results are doubtful; see the notes after them.", "substrate": {"formula": "Ba2ZnBi2", "space_group": "Ibam", "lattice_lengths_A": [7.304, 14.387, 7.094], "face": "(010)", "cells_in_the_ending": 1, "outer_planes_before_relaxing": "Ba₂, Bi₂ at 0.3 Å, Zn₂ at 1.9 Å", "on_the_relaxed_bare_face": "each element's outermost atom lies at a depth of 0.0 Å for Ba, 0.2 Å for Bi and 1.9 Å for Zn", "hse06_gap_eV": 0.03, "r2scan_rvv10_gap_without_spin_orbit_coupling_eV": 0.37, "spin_orbit_coupling_included": true, "bare_ionisation_energy_eV": 2.59, "bare_electron_affinity_eV": 2.56}, "film": {"formula": "Ir3Si", "space_group": "I4/mcm", "lattice_lengths_A": [5.228, 5.228, 7.962], "face": "(001)", "cells_in_the_ending": 1, "outer_planes_before_relaxing": "Ir₄, Ir₂Si₂ at 2.0 Å", "on_the_relaxed_bare_face": "each element's outermost atom lies at a depth of 0.0 Å for Ir and 2.0 Å for Si", "note": "The lattice lengths are the unstrained crystal's, and the bare levels the strained film's.", "bare_work_function_eV": 5.43}, "fit": "2 cells of Ir₃Si(001) on 1 of Ba₂ZnBi₂(010), with [1-10] along [001], in 51.8 Å² and 88 atoms; the film is strained by −1.2% and −4.0% in the plane and +2.0% along its normal", "values": {"electron_barrier_eV": 0.28, "hole_barrier_eV": -0.25, "work_of_separation_J_per_m2": 2.13, "shortest_distance_across_A": 2.78, "interface_dipole_eV": 2.59}, "standard_errors": {"electron_barrier_eV": 0.25, "hole_barrier_eV": 0.25, "interface_dipole_eV": 0.25}, "definitions": {"electron_barrier_eV": "The substrate's conduction edge less the Fermi level.", "hole_barrier_eV": "The Fermi level less the substrate's valence edge.", "work_of_separation_J_per_m2": "The energy to part the interface into two relaxed slabs, with the film still strained.", "shortest_distance_across_A": "The shortest distance between an atom of the substrate and one of the film.", "interface_dipole_eV": "How far joining raises the film's levels against the substrate's, from where a common vacuum level puts them.", "standard_errors": "Rough allowances for tied endings, a field in a slab, charge in r²SCAN's bands or a semimetal's gap on the k-mesh. They aren't statistical, and leave out the method's own error."}, "search": ["the learned potential PET-MAD, with D3's dispersion, relaxed 32 placings of 2 pairs of endings, and has a work of separation of 2.05 J/m² for this one", "Ba₂ZnBi₂ ends, before relaxing and in one cell of its face, in Ba₂, Bi₂ at 0.3 Å, Zn₂ at 1.9 Å", "Ir₃Si ends, before relaxing and in one cell of its face, in Ir₄, Ir₂Si₂ at 2.0 Å"], "other_endings": ["in the same DFT with Ir₃Si ending in Ir₂Si₂, Ir₄ at 2.0 Å, which ranks 0.52 J/m² behind: electron barrier 0.31 eV, hole barrier −0.28 eV, dipole +2.07 eV and work of separation 1.55 J/m², with a bare work function of 4.94 eV for Ir₃Si and Ir–Bi nearest across (its joined cell's furthest atom, of Ir, moved 1.17 Å; less sure, for a negative barrier)"], "bonding": "shortest distance across 2.78 Å (Ir–Bi, the film's atom first); contacts within 1.17 times their covalent radii and 0.7 Å of both atoms' shortest: Ir–Bi 15.4 per nm² at 2.78–3.11 Å, Ir–Ba 15.4 per nm² at 3.19–3.45 Å", "structure": {"cell_A": [[7.094, 0.0, 0.0], [0.0, 7.304, 0.0], [0.0, 0.0, 51.2]], "symbols": "Ba Ba Bi Bi Zn Zn Bi Bi Ba Ba Ba Ba Bi Bi Zn Zn Bi Bi Ba Ba Ba Ba Bi Bi Zn Zn Bi Bi Ba Ba Ba Ba Bi Bi Zn Zn Bi Bi Ba Ba Ir Ir Si Si Ir Ir Ir Ir Ir Ir Si Si Ir Ir Ir Ir Ir Ir Si Si Ir Ir Ir Ir Ir Ir Si Si Ir Ir Ir Ir Ir Ir Si Si Ir Ir Ir Ir Ir Ir Si Si Ir Ir Ir Ir", "substrate_atoms": 40, "positions_from_the_learned_potential_A": [[3.54, 5.75, 6.53], [0.0, 1.57, 6.53], [7.09, 5.17, 6.78], [3.55, 2.15, 6.78], [5.32, 3.66, 8.44], [1.77, 3.66, 8.44], [0.0, 2.12, 10.03], [3.55, 5.18, 10.03], [3.55, 1.51, 10.39], [0.0, 5.79, 10.39], [7.09, 2.14, 13.69], [3.55, 5.16, 13.69], [3.55, 1.53, 14.01], [0.0, 5.78, 14.01], [1.77, 0.0, 15.63], [5.32, 0.0, 15.63], [3.55, 5.78, 17.26], [7.09, 1.53, 17.26], [0.0, 5.16, 17.58], [3.55, 2.14, 17.58], [3.55, 5.79, 20.88], [7.09, 1.51, 20.88], [0.0, 5.18, 21.21], [3.55, 2.12, 21.21], [5.32, 3.65, 22.83], [1.77, 3.65, 22.83], [7.09, 2.12, 24.45], [3.55, 5.18, 24.45], [3.55, 1.51, 24.78], [0.0, 5.79, 24.78], [0.01, 2.11, 28.06], [3.55, 5.17, 28.06], [3.55, 1.54, 28.38], [0.02, 5.76, 28.38], [1.8, 7.29, 30.12], [5.33, 7.28, 30.1], [3.55, 5.71, 32.24], [0.03, 1.53, 32.26], [0.0, 5.08, 31.84], [3.59, 2.18, 31.86], [3.56, 5.43, 44.61], [3.56, 1.78, 44.61], [1.79, 7.26, 44.67], [5.33, 7.25, 44.66], [1.79, 4.97, 42.59], [5.33, 5.88, 42.59], [4.01, 3.6, 42.57], [3.12, 7.26, 42.58], [3.56, 1.78, 40.58], [3.56, 5.43, 40.57], [5.33, 7.26, 40.58], [1.79, 7.25, 40.55], [5.33, 4.98, 38.55], [1.79, 5.89, 38.55], [4.01, 7.26, 38.55], [3.11, 3.61, 38.54], [3.55, 5.47, 36.54], [3.55, 1.76, 36.52], [1.8, 7.25, 36.54], [5.34, 7.25, 36.51], [1.79, 4.94, 34.49], [5.34, 5.91, 34.5], [4.04, 3.61, 34.61], [3.1, 7.29, 34.5], [0.01, 1.78, 44.61], [0.01, 5.43, 44.61], [5.33, 3.6, 44.67], [1.79, 3.6, 44.66], [5.33, 1.32, 42.59], [1.79, 2.23, 42.59], [0.46, 7.26, 42.57], [6.66, 3.6, 42.58], [0.01, 5.43, 40.58], [0.01, 1.78, 40.57], [1.79, 3.6, 40.58], [5.33, 3.6, 40.55], [1.79, 1.32, 38.55], [5.33, 2.23, 38.55], [0.46, 3.6, 38.54], [6.66, 7.25, 38.55], [0.02, 1.75, 36.54], [0.02, 5.43, 36.51], [5.36, 3.6, 36.59], [1.79, 3.61, 36.5], [5.32, 1.3, 34.51], [1.79, 2.27, 34.5], [0.48, 7.23, 34.52], [6.63, 3.6, 34.56]], "relaxed_positions_A": [[3.54, 5.75, 6.53], [0.0, 1.57, 6.53], [7.09, 5.17, 6.78], [3.55, 2.15, 6.78], [5.32, 3.66, 8.44], [1.77, 3.66, 8.44], [0.0, 2.12, 10.03], [3.55, 5.18, 10.03], [3.55, 1.51, 10.39], [0.0, 5.79, 10.39], [7.09, 2.14, 13.69], [3.55, 5.16, 13.69], [3.55, 1.53, 14.01], [0.0, 5.78, 14.01], [1.77, 0.0, 15.63], [5.32, 0.0, 15.63], [3.55, 5.78, 17.26], [7.09, 1.53, 17.26], [0.0, 5.16, 17.58], [3.55, 2.14, 17.58], [3.55, 5.79, 20.88], [7.09, 1.51, 20.88], [0.0, 5.18, 21.21], [3.55, 2.12, 21.21], [5.32, 3.65, 22.83], [1.77, 3.65, 22.83], [7.09, 2.12, 24.45], [3.55, 5.18, 24.45], [3.55, 1.51, 24.78], [0.0, 5.79, 24.78], [-0.0, 2.09, 28.05], [3.57, 5.18, 28.04], [3.54, 1.55, 28.32], [0.03, 5.72, 28.32], [1.79, 7.28, 30.04], [5.33, 7.28, 30.04], [3.54, 5.67, 32.31], [0.04, 1.56, 32.32], [-0.0, 5.16, 31.82], [3.59, 2.07, 31.83], [3.56, 5.44, 44.64], [3.56, 1.78, 44.64], [1.79, 7.26, 44.71], [5.33, 7.26, 44.7], [1.79, 4.98, 42.63], [5.33, 5.89, 42.63], [4.01, 3.61, 42.61], [3.12, 7.26, 42.61], [3.56, 1.78, 40.62], [3.56, 5.44, 40.61], [5.33, 7.26, 40.62], [1.79, 7.26, 40.58], [5.34, 4.96, 38.58], [1.79, 5.91, 38.57], [4.02, 7.26, 38.58], [3.1, 3.61, 38.57], [3.56, 5.45, 36.55], [3.56, 1.79, 36.53], [1.79, 7.26, 36.54], [5.34, 7.26, 36.54], [1.79, 4.96, 34.54], [5.34, 5.92, 34.54], [4.03, 3.61, 34.59], [3.1, 7.29, 34.53], [0.01, 1.78, 44.64], [0.02, 5.44, 44.64], [5.33, 3.61, 44.71], [1.79, 3.61, 44.7], [5.33, 1.33, 42.63], [1.79, 2.24, 42.63], [0.46, 7.26, 42.61], [6.66, 3.61, 42.61], [0.01, 5.43, 40.62], [0.01, 1.79, 40.61], [1.79, 3.61, 40.62], [5.34, 3.61, 40.58], [1.79, 1.31, 38.57], [5.33, 2.26, 38.58], [0.48, 3.61, 38.57], [6.65, 7.26, 38.58], [0.02, 1.78, 36.55], [0.01, 5.42, 36.52], [5.34, 3.61, 36.58], [1.79, 3.61, 36.52], [5.33, 1.3, 34.54], [1.79, 2.26, 34.54], [0.47, 7.24, 34.54], [6.63, 3.61, 34.57]], "largest_force_eV_per_A": 0.043}, "notes_on_the_results": {"warnings": ["A negative barrier's size isn't reliable, since the edges were corrected after the charge had settled, and the k-mesh misses the band's extremum. It means that there is little or no barrier, and that the other is about the gap."]}, "run_times": ["structure search with the learned potential PET-MAD and D3 (88 atoms): 174 s on 16 vCPUs (AMD EPYC).", "r²SCAN+rVV10 potentials and edges of a bulk crystal in our DFT code (10 atoms): 13 s on 16 vCPUs (AMD EPYC).", "HSE06 band edges of a bulk crystal in our DFT code (10 atoms): 21 s on 16 vCPUs (AMD EPYC).", "r²SCAN+rVV10 relaxation of a slab in our DFT code, 5 runs (40 to 88 atoms): 68 to 239 s each on 16 vCPUs (Intel Xeon).", "r²SCAN+rVV10 single point of a slab in our DFT code, 2 runs (88 atoms): 238 to 350 s each on 60 vCPUs (Intel Xeon).", "r²SCAN+rVV10 single point of a slab in our DFT code, 3 runs (40 to 48 atoms): 61 to 151 s each on 16 vCPUs (Intel Xeon)."]}